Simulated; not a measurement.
{"material": "P6₃/mmc Hf(0001) on R-3m RbHoO₂(10-14)", "family": "metals on semiconductors and insulators", "design": {"substrate": "RbHoO2", "film": "Hf", "fit": 1}, "method": "One abrupt interface between two stoichiometric slabs in vacuum, at 0 K, with the film strained to the substrate. Indices are on the axes of each space group's standard setting. Each crystal was relaxed beforehand in r²SCAN+rVV10 in VASP. The learned potential PET-MAD ranked its faces and endings, and with D3 chose the arrangement, and but for magnetic metals and some other magnets set the film's thinning and inner displacements and each slab's far face, which DFT holds as they are. r²SCAN+rVV10 in our DFT code (PAW, 480 eV, dipole correction) relaxed up to 6 Å on each side of the interface, and the same atoms of each slab alone, for up to three pairs of endings. The values are those of the pair with the highest work of separation less the cost of its two cuts, which is the potential's less what the bare slabs gain in DFT. Band edges are those of the unstrained bulk crystals in HSE06, plus any spin–orbit shift from r²SCAN in VASP, lined up by the atoms' potentials in each slab's middle, and followed to the interface along any field there.", "check_against_measurements": {"summary": "The barriers were compared with published measurements on 249 pairs, whatever face was measured and with a pair's two barriers related by its measured gap, and were 0.45 eV off for electrons and 0.53 for holes (root mean square), with the largest misses on wide gaps. Their differences between two substrates under one metal beat predicting none, though for electrons only narrowly without the gaps of over 5 eV, but those between two metals on one substrate didn't: they were 0.44 eV off against 0.38, though 70% of those measured at 0.2 eV or more had the right sign. The works were compared with those of 62 pairs, mostly from liquid drops on ceramics or glass and then raised by 28% (the median by which the solid metals' calculated surface energies exceed their liquids' measured surface tensions), and were 0.76 J/m² too high on average, most of all on nitrides, SiC and diamond, and their differences were worse than predicting none (1.04 against 0.54 J/m²). The dipole is unchecked. Where two metals' barriers were calculated to differ by 0.65 eV or more, the measured difference was typically a third of that, so a ranking of metals is the calculation's, and may not hold in real contacts. The 25 electron barriers that were calculated at 0.6 eV or less, with 1.5 eV or more for holes, were 0.5 eV too low on average. About a fifth of the library was added after this comparison: most of its magnets, ordered alloys and semimetals, every crystal of over 24 atoms, and those with Pr, Nd or a noble gas. Eleven electron barriers with those metals, seven of them Cr's, were then 0.77 eV off, or 0.43 without Cr on BN, which was 2.2 eV too low. Three more were stopped unfinished.", "properties": {"electron barrier": {"bar": "missed, with an error in a change of substrate of 0.63 eV, against a bar of 0.40 and 1.31 for predicting no change", "least_change_taken_as_resolved": "0.65 eV"}, "hole barrier": {"bar": "missed, with an error in a change of substrate of 0.80 eV, against a bar of 0.40 and 1.71 for predicting no change", "least_change_taken_as_resolved": "0.8 eV"}}, "failed": {"a barrier's change between two metals on one substrate": "an error of 0.44 eV, against a bar of 0.40 and 0.38 for predicting no change", "work of separation": "an error in a change of 1.04 J/m², against a bar of 0.45 and 0.54 for predicting no change"}}, "known_limit": "Against measurements of liquid metals on crystals with a gap, this method's works of separation did worse than predicting no change. They are those of ideal, clean faces, and can be many times the measured ones, above all on diamond, SiC and nitrides. Where our DFT code holds a lanthanide's 4f shell in the core, it uses pslibrary's PAW files with an added f projector. That projector was set by agreement with VASP, so a repeat in VASP isn't wholly independent.", "warnings": ["The 4f electrons of Ho are held in the core, as for a trivalent atom, by pslibrary's PAW files with an added f projector that was set by agreement with VASP.", "Nothing tests how far the two crystals would react in time, or whether this interface could be grown. Other faces, endings or oxygen contents can give very different values."], "caution": "Some of these results are doubtful; see the notes after them.", "substrate": {"formula": "RbHoO2", "space_group": "R-3m", "lattice_lengths_A": [3.446, 3.446, 19.424], "face": "(10-14)", "cells_in_the_ending": 1, "outer_planes_before_relaxing": "RbHoO, O at 0.5 Å, RbHoO at 2.7 Å", "on_the_relaxed_bare_face": "each element's outermost atom lies at a depth of 0.0 Å for Rb, 0.2 Å for O and 0.5 Å for Ho", "hse06_gap_eV": 5.06, "r2scan_rvv10_gap_without_spin_orbit_coupling_eV": 4.07, "spin_orbit_coupling_included": true, "bare_ionisation_energy_eV": 4.71, "bare_electron_affinity_eV": -0.35}, "film": {"formula": "Hf", "space_group": "P6_3/mmc", "lattice_lengths_A": [3.183, 3.183, 5.022], "face": "(0001)", "cells_in_the_ending": 1, "outer_planes_before_relaxing": "Hf, Hf at 2.5 Å", "note": "The lattice lengths are the unstrained crystal's, and the bare levels the strained film's.", "bare_work_function_eV": 4.63}, "fit": "12 cells of Hf(0001) on 4 of RbHoO₂(10-14), with [5-1-40] along [3-2-1-1], in 104.7 Å² and 188 atoms; the film is strained by +1.0% and −1.5% in the plane and +0.0% along its normal", "values": {"electron_barrier_eV": 0.62, "hole_barrier_eV": 4.45, "work_of_separation_J_per_m2": 1.39, "shortest_distance_across_A": 2.07, "interface_dipole_eV": 4.36}, "standard_errors": {"electron_barrier_eV": 0.08, "hole_barrier_eV": 0.08, "interface_dipole_eV": 0.08}, "definitions": {"electron_barrier_eV": "The substrate's conduction edge less the Fermi level.", "hole_barrier_eV": "The Fermi level less the substrate's valence edge.", "work_of_separation_J_per_m2": "The energy to part the interface into two relaxed slabs, with the film still strained.", "shortest_distance_across_A": "The shortest distance between an atom of the substrate and one of the film.", "interface_dipole_eV": "How far joining raises the film's levels against the substrate's, from where a common vacuum level puts them.", "standard_errors": "Rough allowances for tied endings, a field in a slab, charge in r²SCAN's bands or a semimetal's gap on the k-mesh. They aren't statistical, and leave out the method's own error."}, "search": ["the learned potential PET-MAD, with D3's dispersion, relaxed 32 placings, and has a work of separation of 1.41 J/m² for this one", "RbHoO₂ ends, before relaxing and in one cell of its face, in RbHoO, O at 0.5 Å, RbHoO at 2.7 Å", "Hf ends, before relaxing and in one cell of its face, in Hf, Hf at 2.5 Å", "the potential has no spin, and was given Y in place of Ho"], "other_endings": [], "bonding": "shortest distance across 2.07 Å (Hf–O, the film's atom first); contacts within 1.17 times their covalent radii and 0.7 Å of both atoms' shortest: Hf–O 7.6 per nm² at 2.07–2.26 Å, Hf–Rb 6.7 per nm² at 3.40–4.18 Å, Hf–Ho 1.9 per nm² at 3.82–4.03 Å", "structure": {"cell_A": [[3.446, 7.599, 0.0], [-10.337, 7.599, 0.0], [0.0, 0.0, 44.8]], "symbols": "O Rb Ho O O Rb Ho O O Rb Ho O O Rb Ho O O Rb Ho O O Rb Ho O O Rb Ho O O Rb Ho O O Rb Ho O O Rb Ho O O Rb Ho O O Rb Ho O O Rb Ho O O Rb Ho O O Rb Ho O O Rb Ho O O Rb Ho O O Rb Ho O O Rb Ho O O Rb Ho O O Rb Ho O O Rb Ho O O Rb Ho O O Rb Ho O O Rb Ho O O Rb Ho O O Rb Ho O O Rb Ho O O Rb Ho O O Rb Ho O O Rb Ho O O Rb Ho O Hf Hf Hf Hf Hf Hf Hf Hf Hf Hf Hf Hf Hf Hf Hf Hf Hf Hf Hf Hf Hf Hf Hf Hf Hf Hf Hf Hf Hf Hf Hf Hf Hf Hf Hf Hf Hf Hf Hf Hf Hf Hf Hf Hf Hf Hf Hf Hf Hf Hf Hf Hf Hf Hf Hf Hf Hf Hf Hf Hf", "substrate_atoms": 128, "positions_from_the_learned_potential_A": [[-6.89, 6.56, 6.84], [-5.16, 11.79, 6.54], [-5.17, 7.95, 7.11], [-3.45, 9.52, 7.21], [-5.17, 8.13, 9.29], [-6.89, 5.76, 9.49], [-3.45, 9.67, 9.49], [-5.17, 11.13, 9.78], [-3.45, 9.7, 11.83], [-8.61, 7.39, 12.09], [-5.17, 11.19, 12.09], [-6.89, 5.08, 12.34], [-5.17, 11.26, 14.38], [-3.45, 8.95, 14.63], [-6.89, 5.15, 14.63], [-8.61, 6.64, 14.88], [-6.89, 5.22, 16.92], [-5.17, 10.51, 17.17], [-8.61, 6.71, 17.17], [-3.45, 8.2, 17.42], [-8.61, 6.78, 19.46], [-3.45, 12.07, 19.71], [-3.45, 8.27, 19.71], [-5.17, 9.76, 19.96], [-3.46, 8.35, 22.05], [-5.17, 13.69, 22.31], [-5.15, 9.85, 22.28], [-3.42, 11.36, 22.81], [-5.18, 9.85, 24.59], [-6.84, 7.61, 25.01], [-6.91, 11.05, 24.96], [-4.67, 11.91, 27.04], [-3.45, 6.56, 6.84], [-5.16, 4.19, 6.54], [-1.72, 7.95, 7.11], [-0.0, 9.52, 7.21], [-1.72, 8.13, 9.29], [-3.44, 5.76, 9.49], [-0.0, 9.67, 9.49], [-1.72, 11.13, 9.78], [-0.0, 9.7, 11.83], [-5.17, 7.39, 12.09], [-1.72, 11.19, 12.09], [-3.45, 5.08, 12.34], [-1.72, 11.26, 14.38], [-0.0, 8.95, 14.63], [-3.45, 5.15, 14.63], [-5.17, 6.64, 14.88], [-3.45, 5.22, 16.92], [-1.72, 10.51, 17.17], [-5.17, 6.71, 17.17], [-0.0, 8.2, 17.42], [-5.17, 6.78, 19.46], [-3.45, 4.48, 19.71], [0.0, 8.27, 19.71], [-1.72, 9.76, 19.96], [0.01, 8.35, 22.04], [-5.17, 6.07, 22.28], [-1.72, 9.83, 22.27], [-3.46, 3.75, 22.66], [-1.69, 9.72, 24.51], [-3.45, 7.51, 25.05], [-3.32, 10.99, 25.12], [-5.08, 4.65, 25.99], [-6.89, 14.16, 6.84], [1.73, 4.19, 6.54], [-8.62, 7.95, 7.11], [-6.89, 9.52, 7.21], [-8.62, 8.13, 9.29], [-6.89, 13.36, 9.49], [-6.89, 9.67, 9.49], [-8.62, 11.13, 9.78], [-6.89, 9.7, 11.83], [1.72, 7.39, 12.09], [-8.61, 11.19, 12.09], [-6.89, 12.68, 12.34], [-8.61, 11.26, 14.38], [-6.89, 8.95, 14.63], [-6.89, 12.75, 14.63], [1.72, 6.64, 14.88], [-6.89, 12.82, 16.92], [-8.61, 10.51, 17.17], [1.72, 6.71, 17.17], [-6.89, 8.2, 17.42], [1.72, 6.78, 19.46], [-6.89, 12.07, 19.71], [-6.89, 8.27, 19.71], [-8.61, 9.76, 19.96], [-6.89, 8.37, 22.07], [1.75, 6.11, 22.27], [-8.62, 9.86, 22.25], [-6.88, 11.36, 22.69], [-8.65, 9.91, 24.52], [-10.29, 7.7, 25.11], [-0.12, 3.54, 24.95], [-7.49, 10.74, 27.14], [-0.0, 6.56, 6.84], [-1.71, 4.19, 6.54], [1.72, 7.95, 7.11], [-0.0, 1.92, 7.21], [1.72, 8.13, 9.29], [0.0, 5.76, 9.49], [-0.0, 2.07, 9.49], [-1.72, 3.53, 9.78], [-0.0, 2.1, 11.83], [-1.72, 7.39, 12.09], [-1.72, 3.59, 12.09], [-0.0, 5.08, 12.34], [-1.72, 3.66, 14.38], [-0.0, 1.35, 14.63], [-0.0, 5.15, 14.63], [-1.72, 6.64, 14.88], [-0.0, 5.22, 16.92], [-1.72, 2.91, 17.17], [-1.72, 6.71, 17.17], [-0.0, 0.6, 17.42], [-1.72, 6.78, 19.46], [-0.0, 4.48, 19.71], [-0.0, 0.68, 19.71], [-1.72, 2.17, 19.96], [0.01, 0.77, 22.04], [-1.73, 6.06, 22.37], [-1.73, 2.23, 22.23], [-0.02, 3.78, 22.66], [-1.71, 2.19, 24.52], [0.02, 7.61, 24.93], [-3.42, 3.52, 24.95], [-1.76, 5.13, 25.43], [-6.89, 9.18, 38.26], [-5.84, 10.69, 35.83], [-6.88, 9.17, 33.27], [-5.85, 10.7, 30.71], [-6.92, 9.12, 28.34], [-6.61, 12.35, 38.26], [-5.55, 13.86, 35.83], [-6.6, 12.33, 33.27], [-5.52, 13.82, 30.72], [-6.55, 12.34, 28.19], [-9.77, 7.91, 38.26], [-8.71, 9.42, 35.83], [-9.76, 7.9, 33.27], [-8.74, 9.46, 30.75], [-9.77, 7.88, 28.42], [0.86, 3.48, 38.26], [1.91, 4.99, 35.83], [0.87, 3.47, 33.27], [1.94, 5.0, 30.7], [0.93, 3.49, 28.21], [1.15, 6.65, 38.26], [2.2, 8.16, 35.83], [1.15, 6.63, 33.27], [2.14, 8.19, 30.73], [1.15, 6.6, 28.3], [-2.01, 2.21, 38.26], [-0.96, 3.72, 35.83], [-2.0, 2.2, 33.27], [-0.96, 3.77, 30.66], [-2.03, 2.26, 28.23], [-1.73, 5.38, 38.26], [-0.67, 6.89, 35.83], [-1.72, 5.37, 33.27], [-0.7, 6.87, 30.69], [-1.62, 5.25, 27.49], [-1.44, 8.55, 38.26], [-0.38, 10.06, 35.83], [-1.43, 8.53, 33.27], [-0.42, 10.07, 30.71], [-1.48, 8.6, 28.28], [-4.6, 4.11, 38.26], [-3.54, 5.62, 35.83], [-4.59, 4.1, 33.27], [-3.5, 5.58, 30.69], [-4.56, 4.13, 27.94], [-4.31, 7.28, 38.26], [-3.26, 8.79, 35.83], [-4.3, 7.27, 33.27], [-3.24, 8.77, 30.81], [-4.3, 7.33, 28.43], [-4.02, 10.45, 38.26], [-2.97, 11.96, 35.83], [-4.01, 10.43, 33.27], [-2.91, 11.98, 30.68], [-3.99, 10.38, 28.38], [-7.18, 6.01, 38.26], [-6.13, 7.52, 35.83], [-7.17, 6.0, 33.27], [-6.15, 7.51, 30.77], [-7.22, 5.97, 28.22]], "relaxed_positions_A": [[-6.89, 6.56, 6.84], [-5.16, 11.79, 6.54], [-5.17, 7.95, 7.11], [-3.45, 9.52, 7.21], [-5.17, 8.13, 9.29], [-6.89, 5.76, 9.49], [-3.45, 9.67, 9.49], [-5.17, 11.13, 9.78], [-3.45, 9.7, 11.83], [-8.61, 7.39, 12.09], [-5.17, 11.19, 12.09], [-6.89, 5.08, 12.34], [-5.17, 11.26, 14.38], [-3.45, 8.95, 14.63], [-6.89, 5.15, 14.63], [-8.61, 6.64, 14.88], [-6.89, 5.22, 16.92], [-5.17, 10.51, 17.17], [-8.61, 6.71, 17.17], [-3.45, 8.2, 17.42], [-8.61, 6.78, 19.46], [-3.45, 12.07, 19.71], [-3.45, 8.27, 19.71], [-5.17, 9.76, 19.96], [-3.47, 8.35, 22.0], [-5.19, 13.67, 22.28], [-5.16, 9.85, 22.27], [-3.43, 11.32, 22.72], [-5.2, 9.88, 24.51], [-6.89, 7.63, 24.94], [-6.93, 11.06, 24.92], [-4.59, 11.84, 26.99], [-3.45, 6.56, 6.84], [-5.16, 4.19, 6.54], [-1.72, 7.95, 7.11], [-0.0, 9.52, 7.21], [-1.72, 8.13, 9.29], [-3.44, 5.76, 9.49], [-0.0, 9.67, 9.49], [-1.72, 11.13, 9.78], [0.0, 9.7, 11.83], [-5.17, 7.39, 12.09], [-1.72, 11.19, 12.09], [-3.45, 5.08, 12.34], [-1.72, 11.26, 14.38], [0.0, 8.95, 14.63], [-3.45, 5.15, 14.63], [-5.17, 6.64, 14.88], [-3.45, 5.22, 16.92], [-1.72, 10.51, 17.17], [-5.17, 6.71, 17.17], [0.0, 8.2, 17.42], [-5.17, 6.78, 19.46], [-3.45, 4.48, 19.71], [0.0, 8.27, 19.71], [-1.72, 9.76, 19.96], [-0.0, 8.36, 21.98], [-5.19, 6.07, 22.27], [-1.74, 9.83, 22.26], [-3.47, 3.75, 22.65], [-1.72, 9.74, 24.45], [-3.52, 7.49, 25.04], [-3.35, 11.0, 25.09], [-5.11, 4.59, 26.05], [-6.89, 14.16, 6.84], [1.73, 4.19, 6.54], [-8.62, 7.95, 7.11], [-6.89, 9.52, 7.21], [-8.62, 8.13, 9.29], [-6.89, 13.36, 9.49], [-6.89, 9.67, 9.49], [-8.62, 11.13, 9.78], [-6.89, 9.7, 11.83], [1.72, 7.39, 12.09], [-8.61, 11.19, 12.09], [-6.89, 12.68, 12.34], [-8.61, 11.26, 14.38], [-6.89, 8.95, 14.63], [-6.89, 12.75, 14.63], [1.72, 6.64, 14.88], [-6.89, 12.82, 16.92], [-8.61, 10.51, 17.17], [1.72, 6.71, 17.17], [-6.89, 8.2, 17.42], [1.72, 6.78, 19.46], [-6.89, 12.07, 19.71], [-6.89, 8.27, 19.71], [-8.61, 9.76, 19.96], [-6.9, 8.37, 22.01], [1.73, 6.09, 22.29], [-8.62, 9.85, 22.23], [-6.9, 11.32, 22.62], [-8.65, 9.92, 24.46], [-10.35, 7.74, 25.03], [-0.14, 3.54, 24.87], [-7.44, 10.7, 27.08], [-0.0, 6.56, 6.84], [-1.71, 4.19, 6.54], [1.72, 7.95, 7.11], [-0.0, 1.92, 7.21], [1.72, 8.13, 9.29], [0.0, 5.76, 9.49], [-0.0, 2.07, 9.49], [-1.72, 3.53, 9.78], [0.0, 2.1, 11.83], [-1.72, 7.39, 12.09], [-1.72, 3.59, 12.09], [0.0, 5.08, 12.34], [-1.72, 3.66, 14.38], [0.0, 1.35, 14.63], [0.0, 5.15, 14.63], [-1.72, 6.64, 14.88], [0.0, 5.22, 16.92], [-1.72, 2.91, 17.17], [-1.72, 6.71, 17.17], [0.0, 0.6, 17.42], [-1.72, 6.78, 19.46], [0.0, 4.48, 19.71], [0.0, 0.68, 19.71], [-1.72, 2.17, 19.96], [-0.01, 0.77, 21.99], [-1.74, 6.08, 22.38], [-1.75, 2.23, 22.22], [-0.04, 3.76, 22.62], [-1.74, 2.2, 24.44], [-0.03, 7.58, 24.96], [-3.45, 3.49, 24.92], [-1.77, 5.03, 25.45], [-6.84, 9.12, 38.16], [-5.78, 10.63, 35.74], [-6.83, 9.11, 33.18], [-5.82, 10.66, 30.65], [-6.85, 9.08, 28.27], [-6.55, 12.29, 38.16], [-5.5, 13.8, 35.74], [-6.54, 12.28, 33.18], [-5.43, 13.74, 30.63], [-6.48, 12.28, 28.14], [-9.71, 7.86, 38.16], [-8.66, 9.36, 35.74], [-9.7, 7.84, 33.18], [-8.67, 9.41, 30.67], [-9.71, 7.84, 28.37], [0.91, 3.42, 38.16], [1.97, 4.93, 35.74], [0.92, 3.41, 33.18], [2.02, 4.94, 30.62], [0.98, 3.43, 28.17], [1.2, 6.59, 38.16], [2.26, 8.1, 35.74], [1.21, 6.58, 33.18], [2.19, 8.11, 30.66], [1.22, 6.56, 28.26], [-1.96, 2.16, 38.16], [-0.9, 3.66, 35.74], [-1.95, 2.14, 33.18], [-0.9, 3.7, 30.57], [-1.98, 2.17, 28.19], [-1.67, 5.32, 38.16], [-0.62, 6.83, 35.74], [-1.66, 5.31, 33.18], [-0.63, 6.76, 30.62], [-1.64, 5.2, 27.51], [-1.38, 8.49, 38.16], [-0.33, 10.0, 35.74], [-1.37, 8.48, 33.18], [-0.35, 10.01, 30.62], [-1.43, 8.5, 28.31], [-4.54, 4.06, 38.16], [-3.49, 5.56, 35.74], [-4.53, 4.04, 33.18], [-3.41, 5.48, 30.6], [-4.53, 4.05, 27.98], [-4.26, 7.22, 38.16], [-3.2, 8.73, 35.74], [-4.25, 7.21, 33.18], [-3.18, 8.71, 30.75], [-4.22, 7.25, 28.4], [-3.97, 10.39, 38.16], [-2.91, 11.9, 35.74], [-3.96, 10.38, 33.18], [-2.84, 11.96, 30.6], [-3.95, 10.34, 28.35], [-7.13, 5.96, 38.16], [-6.07, 7.46, 35.74], [-7.12, 5.94, 33.18], [-6.11, 7.45, 30.67], [-7.15, 5.92, 28.14]], "largest_force_eV_per_A": 0.06}, "notes_on_the_results": {"warnings": ["The slab of RbHoO₂ carries a field, by which its levels are put 0.56 eV lower at the interface than in its middle. The values are less sure for that.", "The joined cell has rearranged, moving an atom of O in RbHoO₂ by 3.2 Å, and another search could end elsewhere.", "The crystals have begun to react or mix, and the values include that. These atoms have lost at least half of their shortest bonds to their own crystal, and are bonded to the other: 2 O of RbHoO₂ (from Ho to Hf)."]}, "run_times": ["structure search with the learned potential PET-MAD and D3 (188 atoms): 286 s on 16 vCPUs (AMD EPYC).", "r²SCAN+rVV10 potentials and edges of a bulk crystal in our DFT code (4 atoms): 5 s on 16 vCPUs (AMD EPYC).", "HSE06 band edges of a bulk crystal in our DFT code (4 atoms): 18 s on 16 vCPUs (AMD EPYC).", "r²SCAN+rVV10 relaxation of a slab in our DFT code (188 atoms): 17,249 s on 16 vCPUs (Intel Xeon).", "r²SCAN+rVV10 single point of a slab in our DFT code (188 atoms): 3,643 s on 60 vCPUs (AMD EPYC).", "r²SCAN+rVV10 relaxation of a slab in our DFT code, 2 runs (60 to 128 atoms): 172 to 223 s each on 16 vCPUs (Intel Xeon).", "r²SCAN+rVV10 single point of a slab in our DFT code, 2 runs (60 to 128 atoms): 180 to 366 s each on 16 vCPUs (Intel Xeon)."]}